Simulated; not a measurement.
{"formula": "Rb5Te3", "space_group": "I4/m", "property": "orbital make-up of the electronic states", "method": {"name": "r²SCAN+rVV10, with Löwdin's projections of the states", "program": "our DFT code", "known_error": "In our tests on 61 crystals, our DFT code and VASP agreed within 0.05 eV on a centre and 1 point on a share nine times in ten, but another choice of orbitals often changes a share by 10 to 60% of itself, and typically moves a centre by 0.1 eV, or by 0.3 for an early metal's d and 0.7 for a metal's p."}, "notes": ["Our DFT code projects the states on free atoms' orbitals, made orthogonal by Löwdin's method, and our own script averages over energy, so counts and shares are approximate.", "A shell's centre is the mean energy of the middle 80% of its filled states, over all its element's atoms, and its marks are the means around their 10% and 90% points. Its count includes its share of the bonds, so a formally empty shell has one too.", "Energies are from the valence-band top, and states are counted down to −17 eV. A shell may have gaps between its marks, so its centre is a mean and needn't be a level. Weight in a distant band can pull a mark far out, and the centre too.", "The shares of the highest filled and the lowest empty state are means over any states that are degenerate with them. Those within 0.3 eV can differ, since a flatter band nearby can outweigh that state.", "The rest of the states lies in shells that aren't named, such as most elements' outer s, or in no orbital, as between the atoms. Most metals' empty p shells aren't projected on, so their neighbours' counts and shares take in part of that weight.", "These states are calculated without spin–orbit coupling, which would split Rb 4p and Te 5p.", "The remaining notes are on the crystal's structure and ground state.", "Without spin–orbit coupling, a narrow gap in r²SCAN+rVV10 of a compound of Sb, Te, Hg or Tl can be too wide as well as too narrow.", "With spin–orbit coupling a gap in r²SCAN+rVV10 is usually too narrow, so it needn't be nearer the real one than the gap without."], "values": {"filled_shells": {"Rb 4p": {"electrons_per_atom": 6.0, "centre_eV": -11.18, "lower_mark_eV": -11.5, "upper_mark_eV": -10.9}, "Te 5s": {"electrons_per_atom": 1.8, "centre_eV": -9.18, "lower_mark_eV": -11.5, "upper_mark_eV": -8.7}, "Te 5p": {"electrons_per_atom": 5.2, "centre_eV": -0.73, "lower_mark_eV": -2.5, "upper_mark_eV": -0.1}}, "shares_within_0.3_eV_of_the_valence_band_top_percent": {"Te 5p": 95, "the rest": 5}, "shares_within_0.3_eV_of_the_conduction_band_bottom_percent": {"Te 5p": 84, "Te 5s": 9, "the rest": 7}, "shares_of_the_highest_filled_state_percent": {"Te 5p": 96, "the rest": 4}, "shares_of_the_lowest_empty_state_percent": {"Te 5p": 84, "Te 5s": 9, "the rest": 7}}, "structure": {"cell": {"a": 14.204, "c": 6.62}, "sites": [["Rb", "4d", 0, 0.5, 0.25], ["Rb", "8h", 0.0879, 0.2182, 0], ["Rb", "8h", 0.2744, 0.4089, 0], ["Te", "4e", 0, 0, 0.2877], ["Te", "8h", 0.156, 0.6564, 0]], "relaxed_in": "r²SCAN+rVV10", "starting_structure": "a guess, made by putting other elements into another crystal's structure, and relaxing or resizing it with learned potentials"}, "ground_state": {"method": "r²SCAN+rVV10", "program": "our DFT code", "energy_above_hull_meV_per_atom": 0, "magnetic_order": "none"}, "notes_on_the_results": {"notes": ["The highest energy at which Rb 4p holds most of the states is −10.61 eV, and the next band begins 1.00 eV above that."]}, "run_times": {"this_property": ["Our DFT code, r²SCAN+rVV10 single point with density of states (16 atoms, 5×5×5 k-mesh, 10×10×10 k-mesh for the density of states): 74 s on 16 vCPUs (AMD EPYC)."]}}